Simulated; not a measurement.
{"formula": "LiPaAt6", "space_group": "C2", "property": "orbital make-up of the electronic states", "method": {"name": "r²SCAN+rVV10, with Löwdin's projections of the states", "program": "our DFT code", "known_error": "In our tests on 61 crystals, our DFT code and VASP agreed within 0.05 eV on a centre and 1 point on a share nine times in ten, but another choice of orbitals often changes a share by 10 to 60% of itself, and typically moves a centre by 0.1 eV, or by 0.3 for an early metal's d and 0.7 for a metal's p."}, "notes": ["Our DFT code projects the states on free atoms' orbitals, made orthogonal by Löwdin's method, and our own script averages over energy, so counts and shares are approximate.", "A shell's centre is the mean energy of the middle 80% of its filled states, over all its element's atoms, and its marks are the means around their 10% and 90% points. Its count includes its share of the bonds, so a formally empty shell has one too.", "Energies are from the valence-band top, and states are counted down to −12 eV, or −17 for Pa 6d and At 6p. A shell may have gaps between its marks, so its centre is a mean and needn't be a level. Weight in a distant band can pull a mark far out, and the centre too.", "In reality the 5f states of Pa are much changed by spin–orbit coupling and by correlation, which are left out, so their figures are only a rough guide.", "The shares of the highest filled and the lowest empty state are means over any states that are degenerate with them. Those within 0.3 eV can differ, since a flatter band nearby can outweigh that state.", "The rest of the states lies in shells that aren't named, such as most elements' outer s, or in no orbital, as between the atoms. Most metals' empty p shells aren't projected on, so their neighbours' counts and shares take in part of that weight.", "The d shell of Pa is wide enough to take in part of the neighbours' states, so its weight in the filled states can be too high.", "These states are calculated without spin–orbit coupling, which would split At 6p, and could mix or swap the make-up of the band edges.", "The remaining notes are on the crystal's structure and ground state.", "Nearly all the compounds of At from which the hull is built are copies of like elements' compounds, so a missing competing phase is likelier than usual.", "Few compounds of Pa have been made, so a missing competing phase is likelier than usual.", "Spin–orbit coupling, left out unless a result names it, is strong in At. In our r²SCAN tests it raised four astatides' formation energies by 0.2 eV per At atom, lowered KAtF₄'s by as much, and narrowed the astatides' gaps by up to 0.9 eV.", "The ground state's two gaps alone don't show whether spin–orbit coupling has inverted the bands.", "The gap in r²SCAN+rVV10 is typically 20 to 30% too narrow, by our tests.", "With spin–orbit coupling a gap in r²SCAN+rVV10 is usually too narrow, unless the bands are inverted, so it needn't be nearer the real one than the gap without."], "caution": "The crystal's structure or ground state is in some doubt; see the notes after the results.", "values": {"filled_shells": {"Pa 6d": {"electrons_per_atom": 2.8, "centre_eV": -2.99, "lower_mark_eV": -11.8, "upper_mark_eV": -1.2}, "Pa 5f": {"electrons_per_atom": 1.7, "centre_eV": -0.97, "lower_mark_eV": -1.7, "upper_mark_eV": -0.5}, "At 6p": {"electrons_per_atom": 5.1, "centre_eV": -1.56, "lower_mark_eV": -2.9, "upper_mark_eV": -0.4}}, "shares_within_0.3_eV_of_the_valence_band_top_percent": {"At 6p": 96, "Pa 5f": 3, "Pa 6d": 1, "the rest": 1}, "shares_within_0.3_eV_of_the_conduction_band_bottom_percent": {"Pa 5f": 93, "At 6p": 6, "the rest": 1}, "shares_of_the_highest_filled_state_percent": {"At 6p": 99}, "shares_of_the_lowest_empty_state_percent": {"Pa 5f": 100}}, "structure": {"cell": {"a": 7.527, "b": 13.028, "c": 7.411, "beta": 108.16}, "sites": [["Li", "2a", 0, 0, 0], ["Pa", "2b", 0, 0.1379, 0.5], ["At", "4c", 0.2382, 0.9703, 0.7521], ["At", "4c", 0.2392, 0.2998, 0.7512], ["At", "4c", 0.2368, 0.6377, 0.7392]], "relaxed_in": "r²SCAN+rVV10", "starting_structure": "a guess, made by putting other elements into another crystal's structure, with its cell estimated from like compounds, by learned potentials and a fit to DFT's volumes"}, "ground_state": {"method": "r²SCAN+rVV10", "program": "our DFT code", "energy_above_hull_meV_per_atom": 0, "magnetic_order": "none"}, "notes_on_the_results": {"notes": ["The remaining notes are on the crystal's structure and ground state.", "The crystal's relaxation moved far from the starting structure.", "The crystal's strongest bonds, judged by their lengths, formed chains before its relaxation, and now form a three-dimensional network."]}, "run_times": {"this_property": ["Our DFT code, r²SCAN+rVV10 single point with density of states (8 atoms, 4×4×4 k-mesh, 648-point k-mesh for the density of states): 2.2 min on 16 vCPUs (Intel Xeon)."]}}